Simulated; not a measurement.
{"subject": "a clean grain boundary", "material": "Al3Sc (L12)", "boundary": "Σ5 (310)[001] symmetric tilt boundary", "method": "Plane-wave PAW DFT in our DFT code, at 0 K, without vibrations or spin–orbit coupling. The cell is a periodic bicrystal of 88 atoms, with two equivalent boundaries about 15 Å apart. r²SCAN relaxed its atoms (to 0.01 eV/Å, from a shaken start in place of the program's test for saddles) and its third vector, with the other two held at r²SCAN's bulk lattice. The boundary's energy is the bicrystal's excess over the perfect crystal, on the same k-points in the plane. The work of separation is the energy to part one boundary into two faces in the same repeat, so it has no plastic work and no larger reconstruction. The faces are as the cut leaves them, and may keep part of the boundary. r²SCAN relaxed the faces on a coarser mesh, and their energy is on the bicrystal's. The values in PBEsol and RPBE are single points on r²SCAN's structures, scaled evenly to each method's own bulk volume. The bicrystal's mesh has 72 k-points, a Gaussian smearing of 0.15 eV is extrapolated to none, and the smooth cutoff's middle is 450 eV in r²SCAN, 450 eV in PBEsol and 450 eV in RPBE. The search for lower electronic states was on for these energies.", "search": "Potentials only proposed the structures. 14,203 trials, many with annealing, varied the grains' slide and the boundary's number of atoms, in one coincidence cell alone, at the crystal's own composition. Most ran on the learned potential NEP89, and the learned potential PET-MAD ranked the best. The first two searches, which were independent, did not end on the same energy. r²SCAN relaxed 3 candidates, and this is the lowest that ended soundly, or the simplest within 0.003 J/m² plus 0.7% of it. The cut is the weakest that the potential found among 66 flat and wavy ones, with the two weakest compared in r²SCAN.", "lab_check": "Our energies of conducting compounds' boundaries have no lab check, as we found no usable measurement.", "our_tests": "These are of samples from all our crystals. Of 62 boundaries searched again, about three times as long and from other seeds, 4 fell by 3 to 5% in energy and no other by over 1%. In 30, grains 1.7 times as thick changed the energy by 1.3% on average (at most 6.5%), and the excess volume by 0.03 Å (10% of its mean). Relaxing 13 again, with no symmetry and the program's own tolerances and test for saddles, left 12 within 0.5%, while one grain of the other transformed. On six, VASP's r²SCAN was within 3% of our DFT code's in the work of separation, and in the energy within 4%, or 0.003 J/m² for a twin of 0.02.", "doubts": ["Its work of separation is an upper bound, as a larger repeat or a further search may find a weaker cut."], "geometry": {"relation": "The upper grain is the lower one turned by 180° about the boundary's normal.", "disorientation_deg": 36.9, "lower_grain's_directions": {"x": "[001]", "y": "[1-30]"}, "r²SCAN_lattice_constants_A": [4.087, 4.087, 4.087], "in_series": ["symmetric tilt about [001], at 36.9° (the tilt angle, which is 0° on (100))", "the misorientation of the (310) twin, on other planes through [001], at 0.0° (the plane's inclination to (310))"]}, "boundary_energy_J_m2": {"r²SCAN": 0.948, "PBEsol": 0.972, "RPBE": 0.813}, "work_of_separation_J_m2": {"r²SCAN": 2.34, "PBEsol": 2.48, "RPBE": 1.97}, "agreement": "The methods agree on the sign of the boundary's energy, and span 17% of r²SCAN's value. The methods agree on the sign of the work of separation, and span 22% of r²SCAN's value.", "r²SCAN_form": {"about": "A bond joins unlike atoms within 3.61 Å, so any between like atoms go uncounted. An atom is disturbed if its nearest shells, of twelve or more atoms, lie, as a root mean square, over a tenth of the shortest bond from their places in either grain. A hole's radius is the distance from its middle to the nearest nucleus. Counts are for one boundary.", "excess_volume_A3_per_A2": 0.36, "repeat_in_coincidence_cells": 1, "repeat's_area_A2": 52.8, "the_boundary's_plane_is": "no mirror or glide plane", "disturbed_atoms_per_nm2": 36.0, "net_bonds_missing_per_nm2": 7.6, "bonds_cut_in_separation_per_nm2": 22.7, "shortest_distances_A": {"bicrystal": {"Al–Al": 2.54, "Al–Sc": 2.85, "Sc–Sc": 3.39}, "bulk": {"Al–Al": 2.89, "Al–Sc": 2.89, "Sc–Sc": 4.09}}, "roomiest_hole's_radius_A": {"bicrystal": 2.33, "bulk": 2.04}}, "r²SCAN_sites": {"about": "The 12 most disturbed of the boundary's unlike sites, and then the bulk's.", "columns": ["element", "height_over_the_boundary_A", "in_each_repeat", "bonds", "shortest_bond_A", "mean_bond_A", "voronoi_volume_A3"], "rows": [["Al", -0.38, 1, 4, 2.85, 2.9, 16.7], ["Al", 0.65, 1, 4, 2.89, 3.05, 18.7], ["Al", 0.86, 1, 2, 3.01, 3.01, 16.8], ["Al", -0.55, 1, 3, 2.89, 2.89, 16.5], ["Al", -1.78, 1, 4, 2.86, 2.93, 17.3], ["Sc", -0.77, 1, 12, 2.9, 3.08, 20.9], ["Al", 1.86, 1, 4, 2.93, 3.05, 17.2], ["Al", 1.2, 1, 4, 2.95, 3.11, 17.8], ["Al", 1.24, 1, 3, 2.9, 3.01, 18.1], ["Sc", -0.42, 1, 12, 2.96, 3.09, 20.9], ["Al", -1.88, 1, 4, 2.87, 2.91, 17.0], ["Al", 2.5, 1, 3, 2.94, 3.0, 17.0], ["Sc", "bulk", null, 12, 2.89, 2.89, 17.1], ["Al", "bulk", null, 4, 2.89, 2.89, 17.1]]}, "r²SCAN_other_forms": [{"repeat_in_coincidence_cells": 1, "boundary_energy_J_m2": 1.061, "excess_volume_A3_per_A2": 0.56}, {"repeat_in_coincidence_cells": 1, "boundary_energy_J_m2": 1.07, "excess_volume_A3_per_A2": 0.51}], "r²SCAN_structure": {"about": "The relaxed bicrystal, in Cartesian Å. One boundary lies at z = 14.57, and the other at about 0.", "cell": [[4.087, 0.0, 0.0], [0.0, 12.923, 0.0], [0.0, 0.0, 29.149]], "atoms": ["Al 3.06 8.68 0.65", "Al 3.06 2.18 0.86", "Al 1.02 6.67 1.20", "Al 1.02 0.28 1.24", "Al 3.06 4.71 1.86", "Sc 3.06 11.27 1.95", "Al 1.02 9.31 2.43", "Al 1.02 2.92 2.50", "Sc 3.06 7.36 3.22", "Al 3.06 0.92 3.26", "Al 1.02 11.91 3.85", "Al 1.02 5.43 3.86", "Al 3.06 9.95 4.49", "Sc 3.06 3.52 4.54", "Al 1.02 8.01 5.15", "Al 1.02 1.57 5.16", "Sc 3.06 12.55 5.79", "Al 3.06 6.08 5.82", "Al 1.02 10.60 6.44", "Al 1.02 4.15 6.47", "Al 3.06 2.21 7.11", "Sc 3.06 8.66 7.11", "Al 1.02 0.27 7.74", "Al 1.02 6.72 7.75", "Al 3.06 11.25 8.37", "Sc 3.06 4.79 8.42", "Al 1.02 9.29 9.05", "Al 1.02 2.85 9.07", "Sc 3.06 0.89 9.68", "Al 3.06 7.36 9.75", "Al 1.02 11.90 10.30", "Al 1.02 5.47 10.37", "Sc 3.06 9.96 10.91", "Al 3.06 3.44 11.02", "Al 1.02 1.52 11.65", "Al 1.02 8.06 11.77", "Al 3.06 12.48 12.32", "Sc 3.06 6.02 12.37", "Al 1.02 4.04 12.69", "Al 1.02 10.67 12.79", "Sc 3.06 2.23 13.80", "Al 1.02 0.19 14.03", "Sc 3.06 8.94 14.15", "Al 1.02 6.80 14.19", "Al 1.02 4.24 15.23", "Al 1.02 10.74 15.44", "Al 3.06 6.25 15.78", "Al 3.06 12.64 15.81", "Al 1.02 8.21 16.44", "Sc 1.02 1.66 16.52", "Al 3.06 3.61 17.01", "Al 3.06 10.00 17.08", "Sc 1.02 5.57 17.79", "Al 1.02 12.00 17.83", "Al 3.06 1.01 18.43", "Al 3.06 7.49 18.43", "Al 1.02 2.97 19.07", "Sc 1.02 9.40 19.11", "Al 3.06 4.91 19.72", "Al 3.06 11.36 19.73", "Sc 1.02 0.38 20.36", "Al 1.02 6.84 20.39", "Al 3.06 2.32 21.01", "Al 3.06 8.77 21.05", "Sc 1.02 4.27 21.69", "Al 1.02 10.72 21.69", "Al 3.06 12.65 22.31", "Al 3.06 6.20 22.32", "Al 1.02 1.68 22.95", "Sc 1.02 8.14 23.00", "Al 3.06 3.63 23.62", "Al 3.06 10.08 23.64", "Sc 1.02 12.03 24.25", "Al 1.02 5.56 24.32", "Al 3.06 1.02 24.88", "Al 3.06 7.46 24.94", "Sc 1.02 2.97 25.49", "Al 1.02 9.48 25.59", "Al 3.06 11.40 26.23", "Al 3.06 4.86 26.34", "Al 1.02 0.45 26.90", "Sc 1.02 6.90 26.95", "Al 3.06 8.89 27.27", "Al 3.06 2.26 27.37", "Sc 1.02 10.69 28.38", "Al 3.06 12.73 28.60", "Sc 1.02 3.98 28.73", "Al 3.06 6.12 28.77"]}, "run_times": ["search for the boundary's low forms, on the learned potential NEP89 (in LAMMPS) and the learned potential PET-MAD, 5 runs: 515 to 1,607 s each on 16 vCPUs (AMD EPYC, Intel Xeon).", "r²SCAN relaxation of the bulk, in our DFT code (4 atoms): 14 s on 16 vCPUs (AMD EPYC).", "r²SCAN relaxation of one form of the boundary, with single points of it and of the perfect crystal, in our DFT code, 3 runs (72 to 88 atoms): 110 to 163 s each on 16 vCPUs (AMD EPYC).", "choice of the supercell (176 atoms): 3 s on 16 vCPUs (AMD EPYC).", "r²SCAN relaxation of the boundary's supercell, in our DFT code, 2 runs (176 atoms): 53 to 64 s each on 16 vCPUs (AMD EPYC).", "search for the weakest cut, on the learned potential PET-MAD (88 atoms): 48 s on 16 vCPUs (Intel Xeon).", "r²SCAN relaxation and single point of the cleaved cell, in our DFT code, 2 runs (88 atoms): 197 to 260 s each on 32 vCPUs (AMD EPYC).", "r²SCAN single points of the bicrystal and the perfect crystal, in our DFT code, 3 runs (72 to 88 atoms): 203 to 263 s each on 16 vCPUs (AMD EPYC).", "PBEsol relaxation of the bulk, in our DFT code (4 atoms): 10 s on 16 vCPUs (AMD EPYC).", "PBEsol single points of the bicrystal and the perfect crystal, in our DFT code (88 atoms): 138 s on 16 vCPUs (AMD EPYC).", "PBEsol single point of the cleaved cell, in our DFT code (88 atoms): 91 s on 32 vCPUs (AMD EPYC).", "RPBE relaxation of the bulk, in our DFT code (4 atoms): 14 s on 16 vCPUs (AMD EPYC).", "RPBE single points of the bicrystal and the perfect crystal, in our DFT code (88 atoms): 127 s on 16 vCPUs (AMD EPYC).", "RPBE single point of the cleaved cell, in our DFT code (88 atoms): 122 s on 32 vCPUs (AMD EPYC)."]}